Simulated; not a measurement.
{"formula": "Y2Rh3Zn", "space_group": "R-3m", "property": "plasma frequency and Fermi velocity", "method": {"name": "r²SCAN", "program": "The DFT code and BoltzTraP2 26.3.1", "known_error": "In our tests on 28 metals, its plasma frequencies missed the measured ones by 13% in the median and were mostly too high, most of all in the magnets Fe and FeSn, at 1.7 and 2.6 times the measured."}, "notes": ["BoltzTraP2 interpolated the bands from 580 irreducible k-points. The sums over the Fermi surface are at 300 K, without spin–orbit coupling. The plasma frequency is Drude's, unscreened. All electrons are taken to have one mean free path λ, which isn't calculated. Correlations that make electrons heavier are left out."], "values": {"plasma_frequency_eV": 4.15, "rms_fermi_velocity_1e5_m_per_s": 4.36, "resistivity_times_mean_free_path_1e-16_ohm_m2": 13.7, "lowest_plasma_frequency_eV": 3.89, "highest_plasma_frequency_eV": 4.62, "resistivity_times_mean_free_path_along_best_axis_1e-16_ohm_m2": 11.8, "resistivity_times_mean_free_path_along_worst_axis_1e-16_ohm_m2": 15.0}, "structure": {"cell": {"a": 5.532, "c": 11.954}, "sites": [["Y", "6c", 0, 0, 0.3698], ["Rh", "9d", 0.5, 0, 0.5], ["Zn", "3a", 0, 0, 0]], "relaxed_in": "r²SCAN", "starting_structure": "a guess, made by putting other elements into another crystal's structure, and relaxing or resizing it with learned potentials"}, "ground_state": {"method": "r²SCAN", "program": "dft", "energy_above_hull_meV_per_atom": 0, "magnetic_order": "none"}, "notes_on_the_results": {"notes": ["The plasma frequency is 3.89 eV in the ab plane and 4.62 along c, with a root mean square of 4.15. On their own k-mesh, these sums have 0.61 states per eV and atom at the Fermi level.", "The resistivity times λ is 15.0 × 10⁻¹⁶ Ω m² in the ab plane and 11.8 along c, with a harmonic mean of 13.7."]}, "run_times": {"this_property": ["r²SCAN single point with band energies, 2 runs (6 atoms, 484 k-points): 11 s (bands at 85 k-points) and 16 s (bands at 231 k-points) on 4 vCPUs (AMD EPYC).", "r²SCAN single point with band energies, 3 runs (6 atoms, 484 k-points): from 9 s (bands at 320 k-points) to 13 s (bands at 580 k-points) on 16 vCPUs (AMD EPYC), summing to 31 s.", "BoltzTraP2, band interpolation and Boltzmann transport, 3 runs (6 atoms, 5 bands): from 3 s (85 irreducible k-points) to 5 s (580 irreducible k-points) on 4 vCPUs (Intel Xeon), summing to 12 s.", "Together these used 11 vCPU-minutes."]}}